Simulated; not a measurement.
{"formula": "Rb10SrSn12", "space_group": "I-43m", "property": "phonon spectrum", "method": {"name": "harmonic phonons by finite displacements in r²SCAN", "program": "The DFT code for the forces and phonopy 4.13 for the interpolation, with our own scripts for the force constants and sums", "known_error": "In our tests of r²SCAN on insulators without moments, the highest optical frequency at Γ, without any longitudinal shift, was typically 1.3% from the measured one (91 crystals) and the entropy at 298 K 1.2% (62), with nine in ten within about 6 and 4%, but one soft polar mode was 30% too low."}, "notes": ["The force constants are from frozen waves at 2 distinct wavevectors, on a superlattice that is at least 12 Å across.", "The LO–TO splitting is from Born charges and ε∞ found by perturbation theory with r²SCAN.", "The sums over the modes are given whether or not the crystal survives to each temperature, and leave out anharmonicity and thermal expansion.", "An instability between the calculated wavevectors could be missed, as could a weak one to a uniform strain.", "The Debye temperature is that of a Debye spectrum with the same mean frequency, and can lie far from the usual one, which rests on the sound waves.", "The dispersion's lines are in the reciprocal axes of the conventional cell, and run from Γ up to the wave that doubles the primitive cell. A point with * is interpolated, which is least sure for the lowest branches, and can make a real mode imaginary. At ζ = 0 the longitudinal modes have their shift for that direction.", "The values leave out spin–orbit coupling.", "The remaining notes are on the crystal's structure and ground state.", "The gap in r²SCAN is typically 20 to 30% too narrow, by our tests."], "values": {"has_imaginary_modes": false, "highest_frequency_cm-1": 152, "optical_frequencies_at_gamma_cm-1": [30, 33, 33, 33, 35, 35, 35, 49, 49, 49, 50, 50, 50, 51, 51, 54, 54, 54, 57, 57, 60, 60, 60, 62, 62, 62, 66, 66, 66, 68, 68, 68, 74, 76, 76, 76, 83, 83, 83, 88, 88, 88, 96, 96, 96, 101, 101, 103, 103, 103, 112, 112, 112, 114, 114, 114, 114, 138, 138, 138, 140, 140, 148, 151, 151, 151], "frequencies_at_zone_boundary_cm-1": {"H": [16, 16, 16, 38, 38, 38, 39, 39, 39, 40, 40, 47, 47, 47, 49, 49, 49, 50, 50, 50, 58, 58, 58, 60, 60, 63, 63, 63, 64, 64, 64, 66, 70, 70, 72, 73, 73, 73, 74, 74, 74, 86, 93, 93, 93, 96, 96, 96, 102, 102, 102, 102, 102, 111, 111, 111, 114, 114, 114, 116, 139, 139, 140, 140, 140, 146, 151, 151, 151]}, "dispersion_cm-1": {"(ζ, 0, 0)": {"ζ = 0": [0, 0, 0, 30, 33, 33, 33, 35, 35, 35, 49, 49, 49, 50, 50, 51, 51, 52, 54, 54, 57, 57, 57, 60, 60, 62, 62, 62, 62, 66, 66, 66, 67, 67, 68, 74, 76, 76, 76, 83, 83, 84, 88, 88, 94, 96, 96, 97, 101, 101, 103, 103, 103, 112, 112, 112, 114, 114, 114, 114, 138, 138, 139, 140, 140, 148, 151, 151, 151], "ζ = 1/2*": [19, 19, 25, 31, 31, 31, 31, 35, 35, 41, 42, 45, 45, 47, 49, 49, 52, 53, 55, 55, 55, 57, 59, 59, 60, 61, 64, 64, 64, 66, 66, 67, 67, 72, 72, 73, 74, 75, 75, 76, 77, 87, 92, 92, 93, 94, 95, 95, 101, 102, 102, 103, 103, 111, 111, 112, 114, 114, 114, 116, 138, 139, 139, 140, 140, 147, 151, 151, 152], "ζ = 1": [16, 16, 16, 38, 38, 38, 39, 39, 39, 40, 40, 47, 47, 47, 49, 49, 49, 50, 50, 50, 58, 58, 58, 60, 60, 63, 63, 63, 64, 64, 64, 66, 70, 70, 72, 73, 73, 73, 74, 74, 74, 86, 93, 93, 93, 96, 96, 96, 102, 102, 102, 102, 102, 111, 111, 111, 114, 114, 114, 116, 139, 139, 140, 140, 140, 146, 151, 151, 151]}, "(ζ, ζ, 0)": {"ζ = 0": [0, 0, 0, 30, 33, 33, 33, 35, 35, 35, 49, 49, 49, 50, 50, 51, 51, 52, 54, 54, 57, 57, 57, 60, 60, 62, 62, 62, 62, 66, 66, 66, 67, 67, 68, 74, 76, 76, 76, 83, 83, 84, 88, 88, 94, 96, 96, 97, 101, 101, 103, 103, 103, 112, 112, 112, 114, 114, 114, 114, 138, 138, 139, 140, 140, 148, 151, 151, 151], "ζ = 1/4*": [12, 16, 25, 28, 29, 30, 31, 35, 39, 40, 42, 44, 47, 48, 48, 50, 53, 53, 54, 56, 57, 57, 57, 59, 60, 62, 62, 64, 64, 65, 66, 67, 68, 70, 70, 73, 75, 76, 77, 79, 82, 83, 87, 92, 94, 95, 95, 96, 101, 101, 103, 103, 103, 112, 112, 112, 113, 113, 114, 115, 138, 139, 139, 140, 140, 147, 151, 152, 152], "ζ = 1/2*": [21, 22, 23, 28, 29, 32, 33, 37, 37, 43, 44, 44, 46, 48, 48, 49, 51, 51, 51, 55, 56, 57, 58, 59, 60, 60, 63, 63, 65, 65, 66, 68, 69, 71, 72, 72, 73, 73, 78, 79, 82, 82, 87, 94, 94, 94, 95, 95, 101, 102, 102, 103, 103, 111, 112, 113, 113, 113, 114, 115, 137, 139, 139, 140, 140, 146, 151, 152, 152]}, "(ζ, ζ, ζ)": {"ζ = 0": [0, 0, 0, 30, 33, 33, 33, 35, 35, 35, 49, 49, 49, 50, 50, 51, 51, 52, 54, 54, 57, 57, 57, 60, 60, 62, 62, 62, 62, 66, 66, 66, 67, 67, 68, 74, 76, 76, 76, 83, 83, 84, 88, 88, 94, 96, 96, 97, 101, 101, 103, 103, 103, 112, 112, 112, 114, 114, 114, 114, 138, 138, 139, 140, 140, 148, 151, 151, 151], "ζ = 1/2*": [20, 20, 20, 31, 31, 31, 38, 38, 38, 40, 41, 41, 48, 48, 48, 51, 51, 56, 56, 56, 57, 57, 57, 59, 59, 60, 60, 60, 64, 64, 64, 66, 73, 73, 73, 73, 73, 73, 78, 79, 79, 83, 92, 92, 92, 95, 95, 95, 101, 101, 101, 102, 102, 113, 113, 113, 113, 113, 113, 115, 137, 137, 140, 140, 140, 145, 152, 152, 152], "ζ = 1": [16, 16, 16, 38, 38, 38, 39, 39, 39, 40, 40, 47, 47, 47, 49, 49, 49, 50, 50, 50, 58, 58, 58, 60, 60, 63, 63, 63, 64, 64, 64, 66, 70, 70, 72, 73, 73, 73, 74, 74, 74, 86, 93, 93, 93, 96, 96, 96, 102, 102, 102, 102, 102, 111, 111, 111, 114, 114, 114, 116, 139, 139, 140, 140, 140, 146, 151, 151, 151]}}, "density_of_states": {"bin_width_cm-1": 10, "percent_of_modes": [0, 2, 4, 7, 9, 13, 13, 11, 3, 8, 7, 10, 0, 7, 2, 4]}, "mean_frequency_cm-1": 79, "mean_frequency_by_element_cm-1": {"Rb": 60, "Sr": 118, "Sn": 91}, "debye_temperature_of_the_mean_frequency_K": 151, "widest_gap_cm-1": 21, "branch_groups": [{"branches": 53, "range_cm-1": [0, 103], "kinetic_energy_percent": {"Rb": 56, "Sn": 43}}, {"branches": 7, "range_cm-1": [111, 116], "kinetic_energy_percent": {"Sn": 88}}, {"branches": 9, "range_cm-1": [137, 152], "kinetic_energy_percent": {"Sn": 81, "Sr": 18}}], "zero_point_energy_meV_per_atom": 14.7, "vibrational_free_energy_meV_per_atom": {"50 K": 12, "100 K": 2, "200 K": -35, "298 K": -83, "600 K": -276, "1000 K": -593}, "vibrational_entropy_J_per_K_mol_atoms": {"50 K": 12.6, "100 K": 26.2, "200 K": 42.4, "298 K": 52.1, "600 K": 69.5, "1000 K": 82.2}, "isochoric_heat_capacity_J_per_K_mol_atoms": {"50 K": 16.5, "100 K": 22.1, "200 K": 24.2, "298 K": 24.6, "600 K": 24.9, "1000 K": 24.9}, "isochoric_specific_heat_at_298_K_J_per_g_K": 0.239, "mean_on_site_force_constant_N_per_m": {"Rb": 20, "Sr": 77, "Sn": 69}, "rms_displacement_along_one_axis_at_298_K_Å": {"Rb": 0.19, "Sr": 0.112, "Sn": 0.148}, "rms_displacement_along_one_axis_at_0_K_Å": {"Rb": 0.061, "Sr": 0.043, "Sn": 0.046}}, "structure": {"cell": {"a": 12.454}, "sites": [["Rb", "8c", 0.2032, 0.2032, 0.2032], ["Rb", "12d", 0.25, 0.5, 0], ["Sr", "2a", 0, 0, 0], ["Sn", "24g", 0.0835, 0.0835, 0.744]], "relaxed_in": "r²SCAN", "starting_structure": "a guess, made by putting other elements into another crystal's structure, and relaxing or resizing it with learned potentials"}, "ground_state": {"method": "r²SCAN", "program": "dft", "energy_above_hull_meV_per_atom": 0, "magnetic_order": "none"}, "notes_on_the_results": {"notes": ["The optical frequencies at Γ are without the shift of the longitudinal modes, which takes none above the highest.", "The zone's boundary is listed only where a wave doubles the cell. The softest mode there has 69% of its kinetic energy on Sn and 31% on Rb. Sn moves furthest."]}, "run_times": {"this_property": ["r²SCAN single point (23 atoms, 32 k-points): 39 s on 4 vCPUs (Intel Xeon).", "r²SCAN single point, 12 runs: from 30 s (23 atoms, 32 k-points) to 2.4 min (46 atoms, 16 k-points) on 16 vCPUs (Intel Xeon), summing to 12 min.", "r²SCAN DFPT permittivity and Born charges with their ground state (23 atoms, 3×3×3 k-mesh, further k-points of its own for the field's response): 2.0 min on 16 vCPUs (Intel Xeon).", "phonopy, phonon spectrum and thermal properties from given force constants (23 atoms): 3 s on 4 vCPUs (AMD EPYC).", "phonopy, phonon density of states from given force constants (23 atoms): 2 s on 4 vCPUs (AMD EPYC).", "phonopy, phonon dispersion from given force constants (23 atoms): 2 s on 4 vCPUs (AMD EPYC).", "Together these used 3.9 vCPU-hours."]}}